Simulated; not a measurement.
{"material": "amorphous Si₉₂Mg₈ oxynitride with 21% N", "family": "silicate, aluminate and oxynitride glasses", "design": {"Al": 0, "Mg": 8, "Sr": 0, "La": 0, "Y": 0, "Sc": 0, "Ta": 0, "Ti": 0, "nitrogen": 21}, "nominal_atomic_percent": {"Si": 33.61, "Mg": 2.92, "O": 50.14, "N": 13.33}, "method": "One small cell of this glass, which a learned potential quenched from the melt. r²SCAN in the DFT code relaxed the atoms without spin, in a cell whose volume the potential had set, and HSE06 was run on the result. A gap lies between a cell's highest filled and lowest empty levels at Γ, so tail and defect states count. The formation energy is from the elements' crystals and O₂ and N₂ molecules, with no correction. The quench is many orders of magnitude faster than any real melt's, and the glass has no hydrogen or pores, so a deposited film may be denser or lighter. This composition may crystallise, unmix or lose nitrogen when it is really melted.", "check_against_measurements": "None of these values has been checked against measurements.", "atoms_in_the_cell": {"Mg": 2, "N": 10, "O": 39, "Si": 26}, "shows_crystalline_order": false, "formation_energy_ev_per_atom": -2.437, "r2scan_gap_ev": 4.449, "hse06_gap_ev": 5.451, "relaxation": {"converged": true, "steps": 8, "energy_change_ev": -0.117, "largest_force_left_ev_per_angstrom": 0.031}, "structure_from_the_learned_potential": {"cubic_cell_side_angstrom": 10.133, "positions_angstrom": {"Mg": [[0.953, 7.987, 3.702], [6.804, 4.121, 4.51]], "N": [[0.278, 2.193, 5.668], [7.4, 5.824, 8.6], [3.421, 0.617, 1.408], [6.324, 4.948, 0.519], [8.345, 1.627, 7.724], [7.659, 9.033, 8.655], [2.233, 3.916, 4.394], [2.098, 1.593, 3.732], [9.324, 7.066, 7.384], [10.035, 3.283, 3.036]], "O": [[8.536, 7.103, 0.171], [3.79, 8.24, 2.224], [6.171, 1.031, 9.075], [5.902, 6.619, 6.227], [5.557, 9.069, 5.185], [7.61, 0.16, 1.134], [5.042, 6.793, 3.87], [3.169, 2.182, 9.257], [1.616, 7.754, 8.011], [8.433, 5.434, 5.36], [0.969, 8.377, 5.518], [5.446, 4.078, 3.244], [1.285, 9.339, 2.446], [0.858, 5.644, 5.895], [4.686, 3.078, 0.947], [2.463, 6.535, 3.769], [2.154, 3.047, 1.461], [6.558, 0.681, 3.664], [10.01, 9.649, 7.528], [4.137, 7.965, 7.537], [2.851, 2.23, 6.562], [4.663, 5.509, 8.353], [2.705, 0.038, 7.885], [9.088, 0.864, 3.372], [9.01, 4.52, 0.693], [9.468, 4.141, 7.421], [3.996, 5.599, 1.742], [9.859, 6.665, 3.279], [5.515, 9.093, 0.385], [5.976, 1.375, 6.369], [3.428, 5.753, 6.09], [7.959, 2.702, 4.901], [6.197, 3.454, 8.091], [3.076, 8.559, 9.916], [7.906, 5.014, 2.981], [7.669, 2.579, 1.989], [0.832, 2.075, 8.235], [7.448, 7.461, 4.154], [7.885, 9.822, 5.936]], "Si": [[5.182, 4.417, 1.724], [8.195, 7.356, 8.663], [9.352, 2.218, 4.311], [2.247, 0.385, 2.622], [1.6, 3.152, 2.978], [4.492, 6.464, 7.061], [4.007, 9.178, 0.919], [3.831, 6.749, 2.841], [8.463, 10.048, 7.457], [6.786, 9.892, 9.899], [8.516, 6.263, 3.908], [6.641, 1.939, 7.794], [2.363, 1.604, 8.003], [6.509, 0.269, 5.265], [1.941, 2.415, 5.253], [7.69, 1.017, 2.519], [8.713, 3.827, 2.127], [6.008, 7.551, 4.886], [0.443, 8.211, 6.984], [2.228, 5.472, 5.053], [7.884, 5.591, 0.16], [6.033, 4.86, 8.917], [9.52, 5.546, 6.601], [3.377, 2.217, 0.707], [9.743, 2.536, 7.25], [2.9, 8.64, 8.332]]}}, "structure_relaxed_by_dft": {"cubic_cell_side_angstrom": 10.133, "positions_angstrom": {"Mg": [[0.838, 7.997, 3.671], [6.773, 4.022, 4.497]], "N": [[0.318, 2.191, 5.679], [7.434, 5.803, 8.619], [3.399, 0.643, 1.42], [6.293, 4.978, 0.518], [8.374, 1.61, 7.735], [7.683, 9.019, 8.69], [2.256, 3.954, 4.371], [2.093, 1.635, 3.722], [9.346, 7.06, 7.402], [10.038, 3.281, 3.058]], "O": [[8.55, 7.089, 0.199], [3.737, 8.254, 2.169], [6.22, 1.044, 9.133], [5.882, 6.605, 6.189], [5.579, 9.067, 5.205], [7.624, 0.131, 1.186], [4.996, 6.842, 3.836], [3.204, 2.122, 9.244], [1.666, 7.74, 7.928], [8.419, 5.419, 5.375], [0.891, 8.407, 5.473], [5.404, 4.07, 3.243], [1.282, 9.361, 2.472], [0.824, 5.64, 5.867], [4.662, 3.102, 0.932], [2.416, 6.579, 3.756], [2.123, 3.054, 1.433], [6.585, 0.676, 3.704], [10.037, 9.624, 7.553], [4.19, 7.982, 7.543], [2.887, 2.292, 6.558], [4.685, 5.505, 8.32], [2.698, 0.045, 7.756], [9.121, 0.84, 3.411], [8.988, 4.506, 0.718], [9.473, 4.126, 7.425], [3.956, 5.605, 1.744], [9.829, 6.607, 3.253], [5.506, 9.114, 0.394], [5.993, 1.335, 6.423], [3.378, 5.814, 6.09], [7.988, 2.672, 4.928], [6.213, 3.439, 8.107], [3.053, 8.655, 9.853], [7.865, 4.97, 3.006], [7.679, 2.553, 2.039], [0.861, 2.081, 8.239], [7.44, 7.428, 4.141], [7.923, 9.795, 5.961]], "Si": [[5.157, 4.435, 1.73], [8.226, 7.341, 8.688], [9.382, 2.201, 4.334], [2.236, 0.412, 2.633], [1.603, 3.179, 2.963], [4.49, 6.476, 7.044], [3.979, 9.209, 0.888], [3.775, 6.778, 2.822], [8.495, 10.029, 7.485], [6.811, 9.882, 9.941], [8.495, 6.211, 3.914], [6.676, 1.926, 7.829], [2.381, 1.607, 7.965], [6.549, 0.252, 5.298], [1.968, 2.457, 5.247], [7.727, 0.996, 2.563], [8.712, 3.81, 2.15], [5.998, 7.548, 4.857], [0.453, 8.201, 6.955], [2.195, 5.515, 5.035], [7.88, 5.585, 0.182], [6.052, 4.869, 8.902], [9.506, 5.531, 6.608], [3.362, 2.235, 0.703], [9.765, 2.525, 7.254], [2.916, 8.664, 8.261]]}}, "run_times": ["a learned potential's quench at 7 K/ps in LAMMPS, 4 melts to a run, 4 runs (398 to 402 atoms): 4,568 to 5,659 s each on 4 vCPUs (AMD EPYC).", "a learned potential's quench of 6 small cells in LAMMPS (77 atoms): 250 s on 4 vCPUs (AMD EPYC).", "r²SCAN relaxation, 6 runs (76 to 82 atoms): 13 to 81 s each on 16 vCPUs (AMD EPYC, Intel Xeon).", "r²SCAN single point, 6 runs (76 to 82 atoms): 5 to 17 s each on 16 vCPUs (AMD EPYC, Intel Xeon).", "HSE06 single point, 6 runs (76 to 82 atoms): 21 to 45 s each on 16 vCPUs (AMD EPYC, Intel Xeon)."]}